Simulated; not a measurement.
{"material": "amorphous Si₅₀Y₃₅Al₁₅ oxynitride with 9% N", "family": "silicate, aluminate and oxynitride glasses", "design": {"Al": 15, "Mg": 0, "Sr": 0, "La": 0, "Y": 35, "Sc": 0, "Ta": 0, "Ti": 0, "nitrogen": 9}, "nominal_atomic_percent": {"Si": 18.69, "Y": 13.09, "Al": 5.61, "O": 56.98, "N": 5.63}, "method": "One small cell of this glass, which a learned potential quenched from the melt. r²SCAN in the DFT code relaxed the atoms without spin, in a cell whose volume the potential had set, and HSE06 was run on the result. A gap lies between a cell's highest filled and lowest empty levels at Γ, so tail and defect states count. The formation energy is from the elements' crystals and O₂ and N₂ molecules, with no correction. The quench is many orders of magnitude faster than any real melt's, and the glass has no hydrogen or pores, so a deposited film may be denser or lighter. This composition may crystallise, unmix or lose nitrogen when it is really melted.", "check_against_measurements": "None of these values has been checked against measurements.", "atoms_in_the_cell": {"Al": 5, "N": 5, "O": 45, "Si": 15, "Y": 10}, "shows_crystalline_order": false, "formation_energy_ev_per_atom": -3.057, "r2scan_gap_ev": 4.241, "hse06_gap_ev": 5.193, "relaxation": {"converged": true, "steps": 8, "energy_change_ev": -0.106, "largest_force_left_ev_per_angstrom": 0.036}, "structure_from_the_learned_potential": {"cubic_cell_side_angstrom": 10.184, "positions_angstrom": {"Al": [[7.651, 9.067, 1.457], [4.449, 8.722, 8.001], [6.081, 0.564, 9.474], [9.862, 5.448, 7.432], [4.41, 1.075, 4.918]], "N": [[4.943, 2.443, 5.993], [0.682, 2.896, 5.422], [4.714, 0.615, 0.562], [6.892, 1.993, 1.812], [6.287, 9.506, 2.543]], "O": [[4.56, 6.3, 0.54], [9.477, 2.283, 0.58], [5.797, 10.069, 5.13], [2.396, 8.257, 4.34], [4.508, 1.318, 3.206], [6.284, 3.738, 3.861], [1.068, 4.68, 3.379], [2.975, 0.423, 5.632], [0.079, 5.483, 5.728], [9.162, 2.361, 3.244], [6.033, 7.456, 4.492], [3.831, 5.72, 2.978], [0.623, 5.733, 8.831], [5.602, 7.428, 8.552], [2.605, 4.931, 5.56], [0.904, 0.647, 3.735], [1.985, 9.581, 1.135], [5.513, 10.078, 7.931], [9.783, 6.877, 3.422], [0.832, 9.128, 6.255], [8.125, 8.784, 4.47], [5.331, 4.651, 8.741], [8.105, 7.379, 1.232], [2.106, 1.446, 9.923], [9.599, 3.651, 7.812], [8.485, 9.493, 7.315], [7.39, 4.823, 1.971], [3.199, 9.164, 9.186], [7.921, 5.565, 9.654], [1.859, 3.185, 7.904], [0.222, 1.123, 7.653], [5.381, 5.105, 5.916], [1.477, 6.985, 1.747], [3.47, 8.237, 6.614], [9.802, 5.235, 1.29], [10.144, 8.488, 9.434], [7.401, 3.334, 6.189], [3.323, 6.156, 8.402], [8.363, 6.336, 7.155], [2.539, 4.66, 0.813], [4.979, 3.86, 1.512], [9.02, 0.057, 1.763], [6.958, 1.896, 8.722], [9.168, 0.917, 5.488], [7.305, 9.58, 10.009]], "Si": [[3.912, 5.109, 1.521], [1.164, 4.508, 4.99], [2.414, 9.121, 5.715], [8.604, 1.71, 1.852], [5.517, 0.791, 2.073], [6.542, 8.979, 4.131], [5.975, 3.656, 5.428], [0.566, 2.673, 7.113], [10.137, 1.727, 4.382], [0.526, 5.926, 2.491], [4.775, 6.125, 9.121], [9.794, 10.106, 6.647], [8.252, 5.771, 1.015], [6.358, 3.584, 2.272], [3.096, 0.206, 0.18]], "Y": [[6.94, 1.049, 6.649], [4.016, 6.594, 4.821], [7.337, 3.937, 8.318], [0.847, 8.872, 2.91], [0.968, 3.741, 9.987], [8.081, 7.824, 8.816], [0.196, 0.324, 9.958], [8.206, 6.68, 4.976], [1.812, 7.292, 9.762], [3.731, 4.055, 7.232]]}}, "structure_relaxed_by_dft": {"cubic_cell_side_angstrom": 10.184, "positions_angstrom": {"Al": [[7.623, 9.058, 1.461], [4.436, 8.72, 7.999], [6.072, 0.571, 9.477], [9.891, 5.458, 7.458], [4.39, 1.095, 4.918]], "N": [[4.97, 2.45, 5.98], [0.689, 2.89, 5.428], [4.698, 0.598, 0.562], [6.878, 1.974, 1.827], [6.276, 9.511, 2.559]], "O": [[4.579, 6.304, 0.526], [9.465, 2.272, 0.603], [5.778, 10.066, 5.126], [2.389, 8.266, 4.338], [4.487, 1.338, 3.204], [6.281, 3.775, 3.844], [1.076, 4.691, 3.396], [2.954, 0.443, 5.633], [0.125, 5.495, 5.753], [9.145, 2.352, 3.26], [6.05, 7.457, 4.49], [3.842, 5.709, 2.963], [0.666, 5.69, 8.86], [5.607, 7.438, 8.552], [2.64, 4.897, 5.551], [0.92, 0.665, 3.716], [1.946, 9.56, 1.11], [5.509, 10.075, 7.943], [9.754, 6.875, 3.431], [0.842, 9.128, 6.273], [8.13, 8.782, 4.477], [5.35, 4.668, 8.727], [8.071, 7.375, 1.225], [2.081, 1.438, 9.938], [9.599, 3.652, 7.817], [8.491, 9.502, 7.327], [7.37, 4.799, 1.891], [3.171, 9.17, 9.172], [8.002, 5.595, 9.623], [1.865, 3.174, 7.907], [0.217, 1.122, 7.653], [5.387, 5.108, 5.92], [1.476, 6.982, 1.791], [3.5, 8.253, 6.579], [9.803, 5.241, 1.311], [10.126, 8.435, 9.448], [7.403, 3.358, 6.183], [3.333, 6.174, 8.385], [8.395, 6.352, 7.161], [2.57, 4.67, 0.764], [4.964, 3.84, 1.486], [9.01, 0.038, 1.787], [6.932, 1.909, 8.71], [9.171, 0.905, 5.475], [7.324, 9.609, 10.013]], "Si": [[3.938, 5.119, 1.505], [1.182, 4.506, 5.004], [2.423, 9.134, 5.709], [8.593, 1.691, 1.867], [5.487, 0.782, 2.08], [6.54, 8.987, 4.145], [5.984, 3.674, 5.419], [0.559, 2.671, 7.124], [10.145, 1.722, 4.38], [0.51, 5.93, 2.518], [4.774, 6.135, 9.104], [9.793, 10.104, 6.638], [8.268, 5.778, 0.998], [6.348, 3.574, 2.254], [3.076, 0.193, 0.177]], "Y": [[6.912, 1.066, 6.64], [4.034, 6.593, 4.814], [7.344, 3.946, 8.319], [0.828, 8.879, 2.916], [0.996, 3.712, 10.001], [8.057, 7.827, 8.819], [0.169, 0.299, 9.964], [8.183, 6.686, 4.983], [1.82, 7.275, 9.802], [3.746, 4.03, 7.235]]}}, "run_times": ["a learned potential's quench at 7 K/ps in LAMMPS, 4 melts to a run, 4 runs (396 to 401 atoms): 3,688 to 3,848 s each on 4 vCPUs (AMD EPYC).", "a learned potential's quench of 6 small cells in LAMMPS (78 atoms): 230 s on 4 vCPUs (AMD EPYC).", "r²SCAN relaxation, 6 runs (78 to 83 atoms): 21 to 79 s each on 16 vCPUs (AMD EPYC, Intel Xeon).", "r²SCAN single point, 6 runs (78 to 83 atoms): 7 to 13 s each on 16 vCPUs (AMD EPYC, Intel Xeon).", "HSE06 single point, 6 runs (78 to 83 atoms): 13 to 23 s each on 16 vCPUs (AMD EPYC, Intel Xeon)."]}